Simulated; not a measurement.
{"formula": "Bi3CuS5", "space_group": "C2/m", "property": "orbital make-up of the electronic states", "method": {"name": "r²SCAN, with Löwdin's projections of the states", "program": "our DFT code", "known_error": "In our tests on 61 crystals, our DFT code and VASP agreed within 0.05 eV on a centre and 1 point on a share nine times in ten, but another choice of orbitals often changes a share by 10 to 60% of itself, and typically moves a centre by 0.1 eV, or by 0.3 for an early metal's d and 0.7 for a metal's p."}, "notes": ["Our DFT code projects the states on free atoms' orbitals, made orthogonal by Löwdin's method, and our own script averages over energy, so counts and shares are approximate.", "A shell's centre is the mean energy of the middle 80% of its filled states, over all its element's atoms, and its marks are the means around their 10% and 90% points. Its count includes its share of the bonds, so a formally empty shell has one too.", "Energies are from the valence-band top, and states are counted down to −12 eV, or −17 for Bi 6s, Bi 6p and S 3p. A shell may have gaps between its marks, so its centre is a mean and needn't be a level. Weight in a distant band can pull a mark far out, and the centre too.", "The shares of the highest filled and the lowest empty state are means over any states that are degenerate with them. Those within 0.3 eV can differ, since a flatter band nearby can outweigh that state.", "The rest of the states lies in shells that aren't named, such as most elements' outer s, or in no orbital, as between the atoms. Most metals' empty p shells aren't projected on, so their neighbours' counts and shares take in part of that weight.", "These states are calculated without spin–orbit coupling, which would split Bi 6p, and could mix or swap the make-up of the band edges.", "The remaining notes are on the crystal's structure and ground state.", "The ground state's two gaps alone don't show whether spin–orbit coupling has inverted the bands.", "r²SCAN puts Cu's and Ag's filled d levels too high, so such a compound's gap is typically 0.6 to 1.1 eV too narrow, and can close.", "With spin–orbit coupling a gap in r²SCAN is usually too narrow, unless the bands are inverted, so it needn't be nearer the real one than the gap without."], "values": {"filled_shells": {"Bi 6s": {"electrons_per_atom": 2.0, "centre_eV": -10.93, "lower_mark_eV": -14.5, "upper_mark_eV": -4.3}, "Bi 6p": {"electrons_per_atom": 2.2, "centre_eV": null, "lower_mark_eV": null, "upper_mark_eV": -2.1}, "Cu 3d": {"electrons_per_atom": 9.7, "centre_eV": -1.61, "lower_mark_eV": -3.1, "upper_mark_eV": -0.8}, "S 3p": {"electrons_per_atom": 4.7, "centre_eV": -3.37, "lower_mark_eV": -5.9, "upper_mark_eV": -1.4}}, "shares_within_0.3_eV_of_the_valence_band_top_percent": {"Cu 3d": 44, "S 3p": 40, "Bi 6p": 7, "Bi 6s": 2, "the rest": 6}, "shares_within_0.3_eV_of_the_conduction_band_bottom_percent": {"Bi 6p": 63, "S 3p": 13, "Cu 3d": 4, "Bi 6s": 1, "the rest": 19}, "shares_of_the_highest_filled_state_percent": {"S 3p": 42, "Cu 3d": 39, "Bi 6p": 10, "Bi 6s": 4, "the rest": 5}, "shares_of_the_lowest_empty_state_percent": {"Bi 6p": 71, "S 3p": 7, "the rest": 21}}, "structure": {"cell": {"a": 13.255, "b": 4.031, "c": 16.4, "beta": 94.68}, "sites": [["Bi", "4i", 0.0362, 0, 0.2781], ["Bi", "4i", 0.2264, 0, 0.6051], ["Bi", "4i", 0.2857, 0, 0.1041], ["Cu", "2a", 0, 0, 0], ["Cu", "2d", 0, 0.5, 0.5], ["S", "4i", 0.0623, 0, 0.8754], ["S", "4i", 0.1475, 0, 0.4395], ["S", "4i", 0.3327, 0, 0.7567], ["S", "4i", 0.3505, 0, 0.9608], ["S", "4i", 0.4281, 0, 0.3719]], "relaxed_in": "r²SCAN", "starting_structure": "a guess, made by putting other elements into another crystal's structure, and relaxing or resizing it with learned potentials"}, "ground_state": {"method": "r²SCAN", "program": "our DFT code", "energy_above_hull_meV_per_atom": 40, "magnetic_order": "none"}, "notes_on_the_results": {"notes": ["Part of Bi 6p lies far down, among the s bands, which pull its lower mark down to −12.8 eV, and can pull its centre too, which comes out at −5.07 eV, so neither is given as a value."]}, "run_times": {"this_property": ["Our DFT code, r²SCAN single point with density of states (18 atoms, 192 k-points, 900-point k-mesh for the density of states): 88 s on 16 vCPUs (AMD EPYC)."]}}